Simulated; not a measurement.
{"formula": "LiAuI6", "space_group": "P-1", "property": "orbital make-up of the electronic states", "method": {"name": "r²SCAN+rVV10, with Löwdin's projections of the states", "program": "our DFT code", "known_error": "In our tests on 61 crystals, our DFT code and VASP agreed within 0.05 eV on a centre and 1 point on a share nine times in ten, but another choice of orbitals often changes a share by 10 to 60% of itself, and typically moves a centre by 0.1 eV, or by 0.3 for an early metal's d and 0.7 for a metal's p."}, "notes": ["Our DFT code projects the states on free atoms' orbitals, made orthogonal by Löwdin's method, and our own script averages over energy, so counts and shares are approximate.", "A shell's centre is the mean energy of the middle 80% of its filled states, over all its element's atoms, and its marks are the means around their 10% and 90% points. Its count includes its share of the bonds, so a formally empty shell has one too.", "Energies are from the valence-band top, and states are counted down to −12 eV, or −17 for I 5p. A shell may have gaps between its marks, so its centre is a mean and needn't be a level. Weight in a distant band can pull a mark far out, and the centre too.", "The shares of the highest filled and the lowest empty state are means over any states that are degenerate with them. Those within 0.3 eV can differ, since a flatter band nearby can outweigh that state.", "The rest of the states lies in shells that aren't named, such as most elements' outer s, or in no orbital, as between the atoms. Most metals' empty p shells aren't projected on, so their neighbours' counts and shares take in part of that weight.", "These states are calculated without spin–orbit coupling, which would split Au 5d and I 5p.", "The remaining notes are on the crystal's structure and ground state.", "With spin–orbit coupling a gap in r²SCAN+rVV10 is usually too narrow, so it needn't be nearer the real one than the gap without."], "caution": "The crystal's structure or ground state is in some doubt; see the notes after the results.", "values": {"filled_shells": {"Au 5d": {"electrons_per_atom": 9.4, "centre_eV": -4.07, "lower_mark_eV": -5.2, "upper_mark_eV": -2.1}, "I 5p": {"electrons_per_atom": 5.2, "centre_eV": -1.79, "lower_mark_eV": -4.3, "upper_mark_eV": -0.4}}, "shares_within_0.3_eV_of_the_valence_band_top_percent": {"I 5p": 97, "Au 5d": 2, "the rest": 2}, "shares_within_0.3_eV_of_the_conduction_band_bottom_percent": {"I 5p": 78, "Au 5d": 19, "the rest": 3}, "shares_of_the_highest_filled_state_percent": {"I 5p": 98, "the rest": 1}, "shares_of_the_lowest_empty_state_percent": {"I 5p": 77, "Au 5d": 19, "the rest": 4}}, "structure": {"cell": {"a": 4.409, "b": 7.23, "c": 10.465, "alpha": 92.8, "beta": 96.11, "gamma": 95.4}, "sites": [["Li", "1a", 0, 0, 0], ["Au", "1e", 0.5, 0.5, 0], ["I", "2i", 0.0679, 0.31, 0.8332], ["I", "2i", 0.3986, 0.1123, 0.5935], ["I", "2i", 0.4875, 0.7869, 0.8486]], "relaxed_in": "r²SCAN+rVV10", "starting_structure": "a guess, made by putting other elements into another crystal's structure, and relaxing or resizing it with learned potentials"}, "ground_state": {"method": "r²SCAN+rVV10", "program": "our DFT code", "energy_above_hull_meV_per_atom": 30, "magnetic_order": "none"}, "notes_on_the_results": {"notes": ["The remaining notes are on the crystal's structure and ground state.", "In our tests on compounds of Rh, Ir, Pd, Pt or Au with oxygen or a halogen, so narrow a gap in r²SCAN+rVV10 was typically 45 to 65% narrower than HSE06's, which may itself be too wide."]}, "run_times": {"this_property": ["Our DFT code, r²SCAN+rVV10 single point with density of states (8 atoms, 72 k-points, 624-point k-mesh for the density of states): 81 s on 16 vCPUs (Intel Xeon)."]}}